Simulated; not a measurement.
{"series": "Sn clusters on monolayer 1T-HfS₂", "what_changes": "the number of atoms", "about": "These values are gathered from the members' own records, and the series may have further members that aren't given here. A pair of members is compared in the methods that have both. The methods disagree on it if two put it in opposite orders, each by more than any stated margin, and it's otherwise too close to tell if one is within that margin. Signs are counted likewise. A percentage is null where the mean size is within the margin. Agreement between methods doesn't show that they're right.", "quantities": [{"quantity": "binding of the last atom, against a lone adatom, in eV", "methods_and_checks": ["Slab DFT in our DFT code, on the lowest flat and heaped clusters that a search with learned potentials and DFT found. Each semilocal method relaxed those, and any hybrid's or VASP's values are single points. A positive binding is a gain. One that breaks or much stretches a bond of the slab counts as reacted, and is used only where no other was found, or where most clusters react. A cluster is heaped if an atom sits on top of others, or stands over 1.2 Å above one and clearly further from the slab, so an upright one counts. Any other is called flat, and can be tilted, puckered or even three-dimensional. Either may be a saddle. This method missed our own marks against measurements. In r²SCAN+rVV10, dimers' binding on metals had a median error of 47% (0.09 eV; always guessing the measured median gives 34%), too strong in 6 of 14, with the right sign in 10 of 11 changes over 0.1 eV. Lone atoms' binding, nearly all on metals, had a median error of 26% (0.53 eV; always guessing the measured median gives 15%), too strong in 21 of 26, with the right sign in 48 of 62 changes over 0.1 eV. Whether the flat cluster of six is the lower gave the observed wetting in 50 of 59 pairs, and wrongly said 'wets' in 9 and 'does not wet' in 0, while guessing that metals alone are wetted gets 50. No nitride, silica or passivated face was among these. The search can miss a form's lowest cluster, and the slab, its mesh or a sheet's cell can be too small. A search of twice the effort from another seed, on 25 random pairs whose surface mostly stays intact, ended over 0.1 eV lower for 8 of 129 structures and as much higher for 1 (by at most 1.2 eV, or 11% of that one's binding against free atoms). It found 6 forms that the first hadn't, and missed 3. With a denser mesh (and a metal one layer thicker) or a wider sheet, the binding per atom of 12 clusters of four against free atoms moved by at most 0.09 eV (2%). Heaped less flat moved by at most 0.11 eV (10% of its mean size), but for one case whose new search missed the lowest heap, by 2.0 eV."], "members": [{"member": "2 atoms", "note": "Its own record lists doubts.", "r²SCAN+rVV10": 0.18, "PBEsol": -0.23, "rev-vdW-DF2": -0.18, "HSE06+D3(BJ)": 0.52}, {"member": "3 atoms", "note": "Its own record lists doubts.", "r²SCAN+rVV10": 0.83, "PBEsol": 0.3, "rev-vdW-DF2": 0.63}, {"member": "4 atoms", "note": "Its own record lists doubts.", "r²SCAN+rVV10": 1.61, "PBEsol": 0.85, "rev-vdW-DF2": 1.13}, {"member": "5 atoms", "note": "Its own record lists doubts.", "r²SCAN+rVV10": 0.58, "PBEsol": 0.09, "rev-vdW-DF2": 0.18}, {"member": "6 atoms", "note": "Its own record lists doubts.", "r²SCAN+rVV10": 1.56, "PBEsol": 0.82, "rev-vdW-DF2": 0.96}], "agreement": {"margin": 0.05, "all methods": {"on_each_member's_sign": {"agree": 4, "disagree": 1}, "on_each_pair's_order": {"agree": 9, "disagree": 0, "too_close_to_tell": 1}}, "PBEsol against r²SCAN+rVV10": {"on_each_member's_sign": {"agree": 4, "disagree": 1}, "on_each_pair's_order": {"agree": 9, "disagree": 0, "too_close_to_tell": 1}, "mean_difference": -0.586, "mean_absolute_difference_as_percent_of_the_mean_size": 61.6, "mean_absolute_difference_in_changes_between_members_as_percent_of_their_mean_size": 24.7}, "rev-vdW-DF2 against r²SCAN+rVV10": {"on_each_member's_sign": {"agree": 4, "disagree": 1}, "on_each_pair's_order": {"agree": 9, "disagree": 0, "too_close_to_tell": 1}, "mean_difference": -0.408, "mean_absolute_difference_as_percent_of_the_mean_size": 42.9, "mean_absolute_difference_in_changes_between_members_as_percent_of_their_mean_size": 24.0}}}, {"quantity": "heaped less flat, for the whole cluster (positive if flat is lower), in eV", "methods_and_checks": ["Slab DFT in our DFT code, on the lowest flat and heaped clusters that a search with learned potentials and DFT found. Each semilocal method relaxed those, and any hybrid's or VASP's values are single points. A positive binding is a gain. One that breaks or much stretches a bond of the slab counts as reacted, and is used only where no other was found, or where most clusters react. A cluster is heaped if an atom sits on top of others, or stands over 1.2 Å above one and clearly further from the slab, so an upright one counts. Any other is called flat, and can be tilted, puckered or even three-dimensional. Either may be a saddle. This method missed our own marks against measurements. In r²SCAN+rVV10, dimers' binding on metals had a median error of 47% (0.09 eV; always guessing the measured median gives 34%), too strong in 6 of 14, with the right sign in 10 of 11 changes over 0.1 eV. Lone atoms' binding, nearly all on metals, had a median error of 26% (0.53 eV; always guessing the measured median gives 15%), too strong in 21 of 26, with the right sign in 48 of 62 changes over 0.1 eV. Whether the flat cluster of six is the lower gave the observed wetting in 50 of 59 pairs, and wrongly said 'wets' in 9 and 'does not wet' in 0, while guessing that metals alone are wetted gets 50. No nitride, silica or passivated face was among these. The search can miss a form's lowest cluster, and the slab, its mesh or a sheet's cell can be too small. A search of twice the effort from another seed, on 25 random pairs whose surface mostly stays intact, ended over 0.1 eV lower for 8 of 129 structures and as much higher for 1 (by at most 1.2 eV, or 11% of that one's binding against free atoms). It found 6 forms that the first hadn't, and missed 3. With a denser mesh (and a metal one layer thicker) or a wider sheet, the binding per atom of 12 clusters of four against free atoms moved by at most 0.09 eV (2%). Heaped less flat moved by at most 0.11 eV (10% of its mean size), but for one case whose new search missed the lowest heap, by 2.0 eV."], "members": [{"member": "3 atoms", "note": "Its own record lists doubts.", "r²SCAN+rVV10": 0.38, "PBEsol": 0.65, "rev-vdW-DF2": 0.56}, {"member": "4 atoms", "note": "Its own record lists doubts.", "r²SCAN+rVV10": 1.19, "PBEsol": 0.91, "rev-vdW-DF2": 1.0, "HSE06+D3(BJ)": 1.15}, {"member": "5 atoms", "note": "Its own record lists doubts.", "r²SCAN+rVV10": -0.14, "PBEsol": 0.24, "rev-vdW-DF2": 0.15}, {"member": "6 atoms", "note": "Its own record lists doubts.", "r²SCAN+rVV10": -0.64, "PBEsol": -0.31, "rev-vdW-DF2": -0.24, "HSE06+D3(BJ)": -0.39}], "agreement": {"margin": 0.05, "all methods": {"on_each_member's_sign": {"agree": 3, "disagree": 1}, "on_each_pair's_order": {"agree": 6, "disagree": 0}}, "PBEsol against r²SCAN+rVV10": {"on_each_member's_sign": {"agree": 3, "disagree": 1}, "on_each_pair's_order": {"agree": 6, "disagree": 0}, "mean_difference": 0.175, "mean_absolute_difference_as_percent_of_the_mean_size": 53.6, "mean_absolute_difference_in_changes_between_members_as_percent_of_their_mean_size": 33.9}, "rev-vdW-DF2 against r²SCAN+rVV10": {"on_each_member's_sign": {"agree": 3, "disagree": 1}, "on_each_pair's_order": {"agree": 6, "disagree": 0}, "mean_difference": 0.17, "mean_absolute_difference_as_percent_of_the_mean_size": 45.1, "mean_absolute_difference_in_changes_between_members_as_percent_of_their_mean_size": 31.3}, "HSE06+D3(BJ) against r²SCAN+rVV10": {"on_each_member's_sign": {"agree": 2, "disagree": 0}, "on_each_pair's_order": {"agree": 1, "disagree": 0}, "mean_difference": 0.105, "mean_absolute_difference_as_percent_of_the_mean_size": 15.8, "mean_absolute_difference_in_changes_between_members_as_percent_of_their_mean_size": 15.8}}}]}